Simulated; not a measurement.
{"formula": "La2In3Si2", "space_group": "C2/m", "property": "orbital make-up of the electronic states", "method": {"name": "r²SCAN, with Löwdin's projections of the states", "program": "our DFT code", "known_error": "In our tests on 61 crystals, our DFT code and VASP agreed within 0.05 eV on a centre and 1 point on a share nine times in ten, but another choice of orbitals often changes a share by 10 to 60% of itself, and typically moves a centre by 0.1 eV, or by 0.3 for an early metal's d and 0.7 for a metal's p."}, "notes": ["Our DFT code projects the states on free atoms' orbitals, made orthogonal by Löwdin's method, and our own script averages over energy, so counts and shares are approximate.", "A shell's centre is the mean energy of the middle 80% of its filled states, over all its element's atoms, and its marks are the means around their 10% and 90% points. Its count includes its share of the bonds, so a formally empty shell has one too.", "Energies are from the Fermi level, and states are counted down to −12 eV, or −17 for La 5d, In 5s, In 5p and Si 3p. A shell may have gaps between its marks, so its centre is a mean and needn't be a level. Weight in a distant band can pull a mark far out, and the centre too.", "Densities of states are of both spins, and are converged to about 5%, except beside narrow peaks and in dips. Those at the Fermi level are averaged over about 0.1 eV, so beside a steep edge they take in its tail.", "The rest of the states lies in shells that aren't named, such as most elements' outer s, or in no orbital, as between the atoms. Most metals' empty p shells aren't projected on, so their neighbours' counts and shares take in part of that weight.", "The d shell of La is wide enough to take in part of the neighbours' states, so its weight in the filled states and at the Fermi level can be too high.", "The f shell of La is empty in the free atom, so its count is mixed in from other states, and its weight in the filled states and at the Fermi level depends much on the projection.", "These states are calculated without spin–orbit coupling, which would split In 5p."], "values": {"filled_shells": {"La 5d": {"electrons_per_atom": 2.3, "centre_eV": -2.2, "lower_mark_eV": -6.7, "upper_mark_eV": -0.4}, "La 4f": {"electrons_per_atom": 0.1, "centre_eV": -1.59, "lower_mark_eV": -4.8, "upper_mark_eV": -0.2}, "In 5s": {"electrons_per_atom": 1.2, "centre_eV": -5.19, "lower_mark_eV": -8.3, "upper_mark_eV": -1.4}, "In 5p": {"electrons_per_atom": 1.8, "centre_eV": -2.93, "lower_mark_eV": -7.6, "upper_mark_eV": -0.6}, "Si 3p": {"electrons_per_atom": 2.7, "centre_eV": -2.93, "lower_mark_eV": -6.7, "upper_mark_eV": -1.0}}, "states_at_the_fermi_level_per_eV_per_atom": 0.35, "mean_states_per_eV_per_atom_in_ranges_from_the_fermi_level": {"−1.5 to 0 eV": 0.51, "−0.3 to 0 eV": 0.41, "0 to 0.3 eV": 0.32, "0 to 1.5 eV": 0.55}, "shares_at_the_fermi_level_percent": {"La 5d": 38, "In 5p": 27, "Si 3p": 14, "In 5s": 7, "La 4f": 7, "the rest": 6}, "states_at_the_fermi_level_per_eV_per_atom_of_its_element": {"La 5d": 0.47, "La 4f": 0.082, "In 5s": 0.061, "In 5p": 0.22, "Si 3p": 0.17}}, "structure": {"cell": {"a": 11.145, "b": 4.447, "c": 7.168, "beta": 101.26}, "sites": [["La", "4i", 0.3771, 0, 0.6713], ["In", "2a", 0, 0, 0], ["In", "4i", 0.3086, 0, 0.1454], ["Si", "4i", 0.0869, 0, 0.6213]], "relaxed_in": "r²SCAN", "starting_structure": "a guess, made by putting other elements into a known structure and scaling its cell"}, "ground_state": {"method": "r²SCAN", "program": "our DFT code", "energy_above_hull_meV_per_atom": 60, "magnetic_order": "none"}, "notes_on_the_results": {"notes": ["Within 1.5 eV of the Fermi level the density of states, per eV and atom and averaged over about 0.1 eV, is highest (0.83) at +1.40 eV. Within 1.5 eV of the Fermi level it is lowest (0.31) at +0.20 eV."]}, "run_times": {"this_property": ["Our DFT code, r²SCAN single point with density of states (7 atoms, 405 k-points, 2,560-point k-mesh for the density of states): 34 s on 16 vCPUs (AMD EPYC)."]}}